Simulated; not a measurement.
{"material": "P6₃/mmc CuAlO₂(10-10) on Amm2 BaTiO₃(100)", "family": "junctions of semiconductors and insulators", "design": {"substrate": "BaTiO3 Amm2", "film": "CuAlO2 P6_3/mmc", "fit": 1}, "method": "One abrupt interface between two stoichiometric slabs in vacuum, at 0 K, with the film strained to the substrate. Indices are on the axes of each space group's standard setting. Each crystal was relaxed beforehand in r²SCAN+rVV10 in VASP. The learned potential PET-MAD ranked its faces and endings, and with D3 chose the arrangement, and but for magnetic metals and some other magnets set the film's thinning and inner displacements and each slab's far face, which DFT holds as they are. r²SCAN+rVV10 in our DFT code (PAW, 480 eV, dipole correction) relaxed up to 6 Å on each side of the interface, and the same atoms of each slab alone, for up to three pairs of endings. The values are those of the pair with the highest work of separation less the cost of its two cuts, which is the potential's less what the bare slabs gain in DFT. Band edges are those of the unstrained bulk crystals in HSE06, plus any spin–orbit shift from r²SCAN in VASP, lined up by the atoms' potentials in each slab's middle, and followed to the interface along any field there.", "check_against_measurements": {"summary": "The valence offsets were compared with published measurements on 103 pairs, whatever face was measured, and the conduction offsets on 40, many of them derived from measured gaps. They were 0.91 and 0.93 eV off (root mean square). Half of the valence offsets were within 0.38 eV, but 19 missed by over 1 eV, and the worst by 3.9 eV. Sorted afterwards, those with a face that is said to be made neutral by a partly filled plane, or with a warning of a field, did no better than predicting no change, and those with a gap of over 6 eV were about 1.2 eV off. The work and the dipole are unchecked. About a fifth of the library was added after this comparison: most of its magnets, ordered alloys and semimetals, every crystal of over 24 atoms, and those with Pr, Nd or a noble gas.", "properties": {"valence offset": {"bar": "missed, with a mean error in a change of 0.92 eV, against a bar of 0.35 and 1.76 for predicting no change", "least_change_taken_as_resolved": "0.95 eV"}, "conduction offset": {"bar": "missed, with a mean error in a change of 0.70 eV, against a bar of 0.35 and 1.42 for predicting no change", "least_change_taken_as_resolved": "0.95 eV"}}}, "warnings": ["Nothing tests how far the two crystals would react in time, or whether this interface could be grown. Other faces, endings or oxygen contents can give very different values."], "caution": "Some of these results are doubtful; see the notes after them.", "substrate": {"formula": "BaTiO3", "space_group": "Amm2", "lattice_lengths_A": [3.972, 5.668, 5.683], "face": "(100)", "cells_in_the_ending": 1, "outer_planes_before_relaxing": "TiO₂, BaO at 2.0 Å", "on_the_relaxed_bare_face": "each element's outermost atom lies at a depth of 0.0 Å for O, 0.1 Å for Ti and 1.9 Å for Ba", "hse06_gap_eV": 3.52, "r2scan_rvv10_gap_without_spin_orbit_coupling_eV": 2.44, "spin_orbit_coupling_included": true, "bare_ionisation_energy_eV": 7.51, "bare_electron_affinity_eV": 4.0}, "film": {"formula": "CuAlO2", "space_group": "P6_3/mmc", "lattice_lengths_A": [2.834, 2.834, 11.297], "face": "(10-10)", "cells_in_the_ending": 1, "outer_planes_before_relaxing": "CuO₂, Al₂ at 0.8 Å, CuO₂ at 1.6 Å, CuO₂ at 2.5 Å", "on_the_relaxed_bare_face": "each element's outermost atom lies at a depth of 0.0 Å for O, 0.0 Å for Cu and 0.8 Å for Al", "note": "The lattice lengths are the unstrained crystal's, and the bare levels the strained film's.", "hse06_gap_eV": 3.5, "r2scan_rvv10_gap_without_spin_orbit_coupling_eV": 2.26, "spin_orbit_coupling_included": true, "bare_ionisation_energy_eV": 6.16, "bare_electron_affinity_eV": 2.65}, "fit": "2 cells of CuAlO₂(10-10) on 4 of BaTiO₃(100), with [1-210] along [001], in 64.4 Å² and 228 atoms; the film is strained by +0.4% and +0.3% in the plane and −0.1% along its normal", "values": {"valence_offset_eV": 1.86, "conduction_offset_eV": 1.85, "work_of_separation_J_per_m2": 1.0, "shortest_distance_across_A": 1.89, "interface_dipole_eV": 0.5, "alignment": "staggered (type II), with the lower conduction edge in BaTiO₃ and the higher valence edge in CuAlO₂"}, "standard_errors": {}, "definitions": {"valence_offset_eV": "The film's valence edge less the substrate's.", "conduction_offset_eV": "The film's conduction edge less the substrate's.", "work_of_separation_J_per_m2": "The energy to part the interface into two relaxed slabs, with the film still strained.", "shortest_distance_across_A": "The shortest distance between an atom of the substrate and one of the film.", "interface_dipole_eV": "How far joining raises the film's levels against the substrate's, from where a common vacuum level puts them."}, "search": ["the learned potential PET-MAD, with D3's dispersion, relaxed 32 placings of 2 pairs of endings, and has a work of separation of 1.06 J/m² for this one", "BaTiO₃ ends, before relaxing and in one cell of its face, in TiO₂, BaO at 2.0 Å", "CuAlO₂ ends, before relaxing and in one cell of its face, in CuO₂, Al₂ at 0.8 Å, CuO₂ at 1.6 Å, CuO₂ at 2.5 Å"], "other_endings": ["in the same DFT with BaTiO₃ ending in BaO, TiO₂ at 2.0 Å, which ranks 0.59 J/m² behind: valence offset −1.79 eV, conduction offset −1.80 eV, dipole +0.46 eV and work of separation 0.40 J/m², with a bare ionisation energy of 3.91 eV for BaTiO₃ and Cu–O nearest across (its joined cell's furthest atom, of Al, moved 0.23 Å; less sure, for a field in a slab)"], "bonding": "shortest distance across 1.89 Å (Al–O, the film's atom first); contacts within 1.17 times their covalent radii and 0.7 Å of both atoms' shortest: Al–O 3.1 per nm² at 1.89–2.03 Å, O–Ti 4.7 per nm² at 1.95–2.27 Å, Cu–Ti 3.1 per nm² at 2.58–3.28 Å", "structure": {"cell_A": [[4.024, 4.013, 0.0], [-8.006, 8.027, 0.0], [0.0, 0.0, 51.84]], "symbols": "Ba O Ti O O Ba O Ti O O Ba O Ti O O Ba O Ti O O Ba O Ti O O Ba O Ti O O Ba O Ti O O Ba O Ti O O Ba O Ti O O Ba O Ti O O Ba O Ti O O Ba O Ti O O Ba O Ti O O Ba O Ti O O Ba O Ti O O Ba O Ti O O Ba O Ti O O Ba O Ti O O Ba O Ti O O Ba O Ti O O Cu O O Al Al Cu O O Cu O O Al Al Cu O O Cu O O Al Al Cu O O Cu O O Al Al Cu O O Cu O O Al Al Cu O O Cu O O Al Al Cu O O Cu O O Al Al Cu O O Cu O O Al Al Cu O O Cu O O Al Al Cu O O Cu O O Al Al Cu O O Cu O O Al Al Cu O O Cu O O Al Al Cu O O Cu O O Al Al Cu O O Cu O O Al Al Cu O O Cu O O Al Al Cu O O Cu O O Al Al Cu O O", "substrate_atoms": 100, "positions_from_the_learned_potential_A": [[-4.0, 4.01, 6.76], [-1.94, 6.08, 6.72], [-2.02, 5.99, 8.61], [-1.96, 4.08, 8.62], [-3.93, 6.06, 8.62], [-4.0, 4.02, 10.66], [-1.94, 6.08, 10.65], [-2.03, 5.98, 12.62], [-1.95, 4.09, 12.62], [-3.92, 6.07, 12.62], [-4.0, 4.02, 14.61], [-1.94, 6.08, 14.61], [-2.03, 5.98, 16.59], [-1.95, 4.09, 16.59], [-3.92, 6.07, 16.59], [-4.0, 4.02, 18.58], [-1.94, 6.08, 18.58], [-2.07, 6.0, 20.52], [-1.97, 4.15, 20.54], [-3.95, 6.11, 20.56], [-4.02, 4.05, 22.46], [-2.06, 6.18, 22.52], [-1.91, 5.87, 24.38], [-1.98, 4.07, 24.14], [-3.76, 6.01, 24.86], [-3.99, 8.02, 6.76], [-5.95, 6.08, 6.72], [-2.01, 10.0, 8.61], [-1.94, 8.1, 8.62], [-3.92, 10.07, 8.62], [-3.99, 8.03, 10.66], [-5.95, 6.08, 10.65], [-2.02, 9.99, 12.62], [-1.94, 8.11, 12.62], [-3.91, 10.08, 12.62], [-3.99, 8.03, 14.61], [-5.95, 6.08, 14.61], [-2.02, 9.99, 16.59], [-1.94, 8.11, 16.59], [-3.91, 10.08, 16.59], [-3.99, 8.03, 18.58], [-5.95, 6.08, 18.58], [-2.02, 10.01, 20.49], [-1.95, 8.16, 20.56], [-3.85, 10.12, 20.62], [-4.01, 8.07, 22.86], [-5.94, 6.03, 22.89], [-1.71, 9.73, 24.72], [-1.72, 7.92, 24.77], [-3.34, 10.1, 25.41], [-8.0, 8.02, 6.76], [2.07, 2.06, 6.72], [-6.02, 10.0, 8.61], [-5.96, 8.1, 8.62], [0.07, 2.05, 8.62], [-8.0, 8.03, 10.66], [2.07, 2.06, 10.65], [1.97, 1.97, 12.62], [-5.95, 8.11, 12.62], [0.09, 2.06, 12.62], [0.01, 0.01, 14.61], [-5.94, 10.09, 14.61], [1.97, 1.97, 16.59], [-5.95, 8.11, 16.59], [0.09, 2.06, 16.59], [0.01, 0.01, 18.58], [-5.94, 10.09, 18.58], [-6.02, 9.96, 20.57], [-5.89, 8.09, 20.64], [0.15, 2.01, 20.56], [-7.94, 7.99, 22.74], [-5.85, 10.06, 22.62], [1.73, 2.17, 24.54], [-5.78, 8.47, 25.04], [-0.04, 2.17, 24.38], [0.02, 4.01, 6.76], [-1.95, 2.06, 6.72], [1.99, 5.99, 8.61], [2.06, 4.08, 8.62], [0.08, 6.06, 8.62], [0.02, 4.02, 10.66], [-1.95, 2.06, 10.65], [1.98, 5.98, 12.62], [2.07, 4.09, 12.62], [0.1, 6.07, 12.62], [0.02, 4.02, 14.61], [-1.95, 2.06, 14.61], [1.98, 5.98, 16.59], [2.07, 4.09, 16.59], [0.1, 6.07, 16.59], [0.02, 4.02, 18.58], [-1.95, 2.06, 18.58], [1.97, 5.93, 20.53], [2.09, 4.07, 20.54], [0.09, 6.07, 20.54], [0.02, 4.01, 22.42], [-1.9, 2.05, 22.41], [1.86, 6.08, 24.32], [2.0, 4.19, 24.38], [0.08, 6.07, 24.11], [-4.24, 6.62, 45.12], [-5.55, 7.94, 45.1], [-2.93, 5.3, 45.1], [-5.08, 9.48, 44.29], [-1.38, 5.77, 44.29], [1.78, 4.61, 43.48], [3.11, 3.28, 43.58], [0.45, 5.94, 43.58], [-3.23, 7.62, 42.6], [-4.55, 8.94, 42.6], [-1.92, 6.3, 42.6], [-6.26, 8.64, 41.85], [-2.22, 4.6, 41.85], [0.77, 3.61, 41.04], [2.08, 2.3, 41.03], [-0.54, 4.92, 41.04], [-4.24, 6.62, 40.21], [-5.56, 7.95, 40.2], [-2.91, 5.29, 40.2], [-5.23, 9.63, 39.39], [-1.23, 5.62, 39.39], [1.78, 4.61, 38.57], [3.1, 3.3, 38.57], [0.46, 5.93, 38.57], [-3.23, 7.62, 37.76], [-4.55, 8.94, 37.76], [-1.91, 6.31, 37.76], [-6.24, 8.63, 36.94], [-2.24, 4.61, 36.94], [0.77, 3.61, 36.12], [2.09, 2.29, 36.12], [-0.55, 4.93, 36.12], [-4.24, 6.62, 35.31], [-5.56, 7.94, 35.31], [-2.92, 5.3, 35.31], [-5.23, 9.63, 34.49], [-1.23, 5.62, 34.49], [1.78, 4.61, 33.67], [3.1, 3.3, 33.67], [0.46, 5.93, 33.67], [-3.23, 7.62, 32.86], [-4.55, 8.94, 32.85], [-1.91, 6.31, 32.85], [-6.24, 8.63, 32.04], [-2.24, 4.61, 32.04], [0.78, 3.61, 31.23], [2.1, 2.3, 31.24], [-0.56, 4.93, 31.22], [-4.25, 6.64, 30.39], [-5.54, 7.96, 30.39], [-2.95, 5.29, 30.42], [-5.22, 9.66, 29.53], [-1.29, 5.63, 29.61], [1.76, 4.58, 28.83], [3.11, 3.31, 28.81], [0.41, 5.91, 28.82], [-3.29, 7.67, 27.94], [-4.56, 9.0, 27.8], [-2.0, 6.32, 27.98], [-6.27, 8.72, 26.97], [-2.26, 4.51, 27.21], [0.6, 3.83, 26.44], [1.99, 2.52, 26.46], [-0.85, 5.12, 26.27], [-2.23, 8.63, 45.12], [-3.54, 9.94, 45.1], [-0.91, 7.31, 45.1], [-7.1, 7.47, 44.29], [-3.39, 3.76, 44.29], [-0.24, 2.61, 43.48], [1.09, 1.27, 43.58], [-1.56, 3.94, 43.58], [-5.24, 5.62, 42.6], [-6.56, 6.94, 42.6], [-3.93, 4.3, 42.6], [-4.24, 10.65, 41.85], [-0.21, 6.6, 41.85], [-1.24, 1.61, 41.04], [0.07, 0.29, 41.03], [-2.55, 2.92, 41.04], [-2.22, 8.63, 40.21], [-3.55, 9.95, 40.2], [-0.9, 7.3, 40.2], [-7.25, 7.62, 39.39], [-3.24, 3.61, 39.39], [-0.23, 2.61, 38.57], [1.09, 1.29, 38.57], [-1.55, 3.92, 38.57], [-5.24, 5.62, 37.76], [-6.56, 6.93, 37.76], [-3.92, 4.3, 37.76], [-4.23, 10.63, 36.94], [-0.22, 6.62, 36.94], [-1.24, 1.6, 36.12], [0.08, 0.29, 36.12], [-2.56, 2.92, 36.12], [-2.22, 8.63, 35.31], [-3.55, 9.94, 35.31], [-0.91, 7.31, 35.31], [-7.25, 7.62, 34.49], [-3.24, 3.61, 34.49], [-0.23, 2.61, 33.67], [1.09, 1.29, 33.67], [-1.55, 3.92, 33.67], [-5.24, 5.62, 32.86], [-6.56, 6.93, 32.85], [-3.92, 4.3, 32.85], [-4.23, 10.63, 32.04], [-0.22, 6.62, 32.04], [-1.23, 1.6, 31.22], [0.09, 0.29, 31.23], [-2.56, 2.92, 31.23], [-2.24, 8.65, 30.39], [-3.53, 9.96, 30.38], [-0.93, 7.31, 30.42], [-7.23, 7.66, 29.53], [-3.28, 3.6, 29.62], [-0.21, 2.63, 28.82], [1.11, 1.33, 28.81], [-1.59, 3.92, 28.82], [-5.25, 5.65, 27.97], [-6.5, 6.99, 27.88], [-3.98, 4.28, 27.9], [-4.18, 10.71, 26.97], [-0.25, 6.56, 27.2], [-1.28, 1.62, 26.73], [0.02, 0.41, 26.55], [-2.64, 2.87, 26.39]], "relaxed_positions_A": [[-4.0, 4.01, 6.76], [-1.94, 6.08, 6.72], [-2.02, 5.99, 8.61], [-1.96, 4.08, 8.62], [-3.93, 6.06, 8.62], [-4.0, 4.02, 10.66], [-1.94, 6.08, 10.65], [-2.03, 5.98, 12.62], [-1.95, 4.09, 12.62], [-3.92, 6.07, 12.62], [-4.0, 4.02, 14.61], [-1.94, 6.08, 14.61], [-2.03, 5.98, 16.59], [-1.95, 4.09, 16.59], [-3.92, 6.07, 16.59], [-4.0, 4.02, 18.58], [-1.94, 6.08, 18.58], [-2.07, 5.99, 20.54], [-1.97, 4.15, 20.54], [-3.95, 6.11, 20.56], [-4.03, 4.06, 22.47], [-2.06, 6.18, 22.52], [-1.91, 5.87, 24.39], [-1.98, 4.07, 24.13], [-3.76, 6.01, 24.85], [-3.99, 8.02, 6.76], [-5.95, 6.08, 6.72], [-2.01, 10.0, 8.61], [-1.94, 8.1, 8.62], [-3.92, 10.07, 8.62], [-3.99, 8.03, 10.66], [-5.95, 6.08, 10.65], [-2.02, 9.99, 12.62], [-1.94, 8.11, 12.62], [-3.91, 10.08, 12.62], [-3.99, 8.03, 14.61], [-5.95, 6.08, 14.61], [-2.02, 9.99, 16.59], [-1.94, 8.11, 16.59], [-3.91, 10.08, 16.59], [-3.99, 8.03, 18.58], [-5.95, 6.08, 18.58], [-2.02, 10.01, 20.5], [-1.95, 8.16, 20.55], [-3.86, 10.11, 20.61], [-4.01, 8.07, 22.86], [-5.94, 6.04, 22.89], [-1.73, 9.75, 24.73], [-1.72, 7.94, 24.76], [-3.39, 10.11, 25.37], [-8.0, 8.02, 6.76], [2.07, 2.06, 6.72], [-6.02, 10.0, 8.61], [-5.96, 8.1, 8.62], [0.07, 2.05, 8.62], [-8.0, 8.03, 10.66], [2.07, 2.06, 10.65], [1.97, 1.97, 12.62], [-5.95, 8.11, 12.62], [0.09, 2.06, 12.62], [0.01, 0.01, 14.61], [-5.94, 10.09, 14.61], [1.97, 1.97, 16.59], [-5.95, 8.11, 16.59], [0.09, 2.06, 16.59], [0.01, 0.01, 18.58], [-5.94, 10.09, 18.58], [-6.02, 9.96, 20.6], [-5.9, 8.09, 20.63], [0.14, 2.01, 20.56], [-7.94, 7.98, 22.77], [-5.86, 10.06, 22.61], [1.73, 2.17, 24.55], [-5.79, 8.45, 25.02], [-0.04, 2.15, 24.37], [0.02, 4.01, 6.76], [-1.95, 2.06, 6.72], [1.99, 5.99, 8.61], [2.06, 4.08, 8.62], [0.08, 6.06, 8.62], [0.02, 4.02, 10.66], [-1.95, 2.06, 10.65], [1.98, 5.98, 12.62], [2.07, 4.09, 12.62], [0.1, 6.07, 12.62], [0.02, 4.02, 14.61], [-1.95, 2.06, 14.61], [1.98, 5.98, 16.59], [2.07, 4.09, 16.59], [0.1, 6.07, 16.59], [0.02, 4.02, 18.58], [-1.95, 2.06, 18.58], [1.98, 5.93, 20.56], [2.09, 4.06, 20.54], [0.09, 6.07, 20.54], [0.03, 4.01, 22.44], [-1.9, 2.04, 22.41], [1.86, 6.09, 24.36], [1.98, 4.19, 24.39], [0.07, 6.07, 24.1], [-4.24, 6.61, 45.12], [-5.56, 7.93, 45.09], [-2.93, 5.29, 45.09], [-5.09, 9.47, 44.28], [-1.39, 5.76, 44.28], [1.77, 4.6, 43.47], [3.1, 3.27, 43.57], [0.44, 5.93, 43.57], [-3.24, 7.61, 42.6], [-4.55, 8.93, 42.59], [-1.92, 6.29, 42.59], [-6.26, 8.63, 41.84], [-2.23, 4.59, 41.84], [0.77, 3.6, 41.04], [2.08, 2.29, 41.03], [-0.54, 4.91, 41.03], [-4.24, 6.61, 40.2], [-5.57, 7.94, 40.2], [-2.92, 5.28, 40.2], [-5.24, 9.62, 39.38], [-1.24, 5.61, 39.38], [1.77, 4.6, 38.56], [3.09, 3.29, 38.56], [0.45, 5.92, 38.56], [-3.24, 7.61, 37.75], [-4.56, 8.93, 37.75], [-1.92, 6.3, 37.75], [-6.24, 8.62, 36.93], [-2.24, 4.6, 36.93], [0.77, 3.6, 36.11], [2.09, 2.28, 36.11], [-0.55, 4.92, 36.11], [-4.24, 6.61, 35.3], [-5.56, 7.93, 35.3], [-2.92, 5.29, 35.3], [-5.24, 9.62, 34.48], [-1.24, 5.61, 34.48], [1.77, 4.6, 33.66], [3.09, 3.29, 33.66], [0.45, 5.92, 33.66], [-3.24, 7.61, 32.85], [-4.56, 8.93, 32.85], [-1.92, 6.3, 32.85], [-6.24, 8.62, 32.03], [-2.24, 4.6, 32.03], [0.77, 3.6, 31.22], [2.09, 2.28, 31.22], [-0.57, 4.92, 31.21], [-4.26, 6.62, 30.4], [-5.55, 7.95, 30.38], [-2.96, 5.28, 30.41], [-5.22, 9.64, 29.52], [-1.29, 5.63, 29.61], [1.75, 4.57, 28.83], [3.11, 3.29, 28.79], [0.4, 5.91, 28.8], [-3.29, 7.66, 27.95], [-4.57, 9.0, 27.79], [-2.0, 6.32, 27.98], [-6.29, 8.71, 26.98], [-2.27, 4.52, 27.21], [0.59, 3.83, 26.44], [1.96, 2.5, 26.46], [-0.86, 5.12, 26.26], [-2.23, 8.62, 45.12], [-3.55, 9.93, 45.09], [-0.92, 7.3, 45.09], [-7.1, 7.46, 44.28], [-3.4, 3.75, 44.28], [-0.24, 2.6, 43.47], [1.09, 1.26, 43.57], [-1.57, 3.93, 43.57], [-5.25, 5.61, 42.6], [-6.57, 6.92, 42.59], [-3.93, 4.29, 42.59], [-4.25, 10.64, 41.84], [-0.21, 6.59, 41.84], [-1.24, 1.6, 41.04], [0.06, 0.28, 41.03], [-2.55, 2.91, 41.03], [-2.23, 8.62, 40.2], [-3.56, 9.94, 40.2], [-0.91, 7.29, 40.2], [-7.25, 7.61, 39.38], [-3.25, 3.6, 39.38], [-0.24, 2.6, 38.56], [1.08, 1.28, 38.56], [-1.56, 3.91, 38.56], [-5.25, 5.61, 37.75], [-6.57, 6.92, 37.75], [-3.93, 4.29, 37.75], [-4.23, 10.62, 36.93], [-0.23, 6.61, 36.93], [-1.24, 1.59, 36.11], [0.07, 0.28, 36.11], [-2.56, 2.91, 36.11], [-2.23, 8.62, 35.3], [-3.55, 9.93, 35.3], [-0.91, 7.3, 35.3], [-7.25, 7.61, 34.48], [-3.25, 3.6, 34.48], [-0.24, 2.6, 33.66], [1.08, 1.28, 33.66], [-1.56, 3.91, 33.66], [-5.25, 5.61, 32.85], [-6.57, 6.92, 32.85], [-3.93, 4.29, 32.85], [-4.23, 10.62, 32.03], [-0.23, 6.61, 32.03], [-1.24, 1.58, 31.22], [0.08, 0.27, 31.22], [-2.57, 2.91, 31.22], [-2.24, 8.63, 30.39], [-3.54, 9.95, 30.37], [-0.93, 7.3, 30.41], [-7.24, 7.64, 29.53], [-3.28, 3.59, 29.62], [-0.21, 2.63, 28.83], [1.1, 1.31, 28.79], [-1.6, 3.92, 28.8], [-5.26, 5.64, 27.98], [-6.52, 6.97, 27.86], [-3.99, 4.28, 27.88], [-4.2, 10.71, 26.97], [-0.26, 6.56, 27.2], [-1.29, 1.63, 26.74], [-0.0, 0.4, 26.53], [-2.65, 2.87, 26.38]], "largest_force_eV_per_A": 0.019}, "notes_on_the_results": {"warnings": ["The crystals have begun to react or mix, and the values include that. These atoms have lost at least half of their shortest bonds to their own crystal, and are bonded to the other: 2 O of BaTiO₃ (from Ti to Al)."]}, "run_times": ["structure search with the learned potential PET-MAD and D3 (228 atoms): 629 s on 16 vCPUs (Intel Xeon).", "r²SCAN+rVV10 potentials and edges of a bulk crystal in our DFT code, 2 runs (5 to 8 atoms): 6 to 17 s each on 16 vCPUs (Intel Xeon).", "HSE06 band edges of a bulk crystal in our DFT code, 2 runs (5 to 8 atoms): 10 to 19 s each on 16 vCPUs (Intel Xeon).", "r²SCAN+rVV10 relaxation of a slab in our DFT code, 5 runs (100 to 228 atoms): 178 to 1,767 s each on 16 vCPUs (Intel Xeon).", "r²SCAN+rVV10 single point of a slab in our DFT code, 5 runs (100 to 228 atoms): 53 to 720 s each on 16 vCPUs (Intel Xeon)."]}